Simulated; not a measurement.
{"material": "Ibam SiS₂(100) on P-3m1 BaMg₂Bi₂(0001)", "family": "junctions of semiconductors and insulators", "design": {"substrate": "BaMg2Bi2", "film": "SiS2", "fit": 1}, "method": "One abrupt interface between two stoichiometric slabs in vacuum, at 0 K, with the film strained to the substrate. Indices are on the axes of each space group's standard setting. Each crystal was relaxed beforehand in r²SCAN+rVV10 in VASP. The learned potential PET-MAD ranked its faces and endings, and with D3 chose the arrangement, and but for magnetic metals and some other magnets set the film's thinning and inner displacements and each slab's far face, which DFT holds as they are. r²SCAN+rVV10 in our DFT code (PAW, 480 eV, dipole correction) relaxed up to 6 Å on each side of the interface, and the same atoms of each slab alone, for up to three pairs of endings. The values are those of the pair with the highest work of separation less the cost of its two cuts, which is the potential's less what the bare slabs gain in DFT. Band edges are those of the unstrained bulk crystals in HSE06, plus any spin–orbit shift, lined up by the atoms' potentials in each slab's middle, and followed to the interface along any field there. The spin–orbit shifts of BaMg₂Bi₂ are HSE06's own, on that build. They're how far the whole zone's edges move, against the mean potential, when the coupling is turned on.", "check_against_measurements": {"summary": "The valence offsets were compared with published measurements on 103 pairs, whatever face was measured, and the conduction offsets on 40, many of them derived from measured gaps. They were 0.91 and 0.93 eV off (root mean square). Half of the valence offsets were within 0.38 eV, but 19 missed by over 1 eV, and the worst by 3.9 eV. Sorted afterwards, those with a face that is said to be made neutral by a partly filled plane, or with a warning of a field, did no better than predicting no change, and those with a gap of over 6 eV were about 1.2 eV off. The work and the dipole are unchecked. About a fifth of the library was added after this comparison: most of its magnets, ordered alloys and semimetals, every crystal of over 24 atoms, and those with Pr, Nd or a noble gas.", "properties": {"valence offset": {"bar": "missed, with a mean error in a change of 0.92 eV, against a bar of 0.35 and 1.76 for predicting no change", "least_change_taken_as_resolved": "0.95 eV"}, "conduction offset": {"bar": "missed, with a mean error in a change of 0.70 eV, against a bar of 0.35 and 1.42 for predicting no change", "least_change_taken_as_resolved": "0.95 eV"}}}, "known_limit": "Our DFT code often warns that a k-mesh, which is shifted off Γ, lacks the crystal's symmetry. For 107 bulk crystals with that warning, the HSE06 gaps were within 0.1 eV of VASP's. Its effect on the slabs is untested.", "warnings": ["Nothing tests how far the two crystals would react in time, or whether this interface could be grown. Other faces, endings or oxygen contents can give very different values."], "caution": "Some of these results are doubtful; see the notes after them.", "substrate": {"formula": "BaMg2Bi2", "space_group": "P-3m1", "lattice_lengths_A": [4.86, 4.86, 8.248], "face": "(0001)", "cells_in_the_ending": 1, "outer_planes_before_relaxing": "Mg, Bi at 0.9 Å", "on_the_relaxed_bare_face": "each element's outermost atom lies at a depth of 0.0 Å for Mg, 0.6 Å for Bi and 2.9 Å for Ba", "hse06_gap_eV": 0.49, "r2scan_rvv10_gap_without_spin_orbit_coupling_eV": 1.05, "spin_orbit_coupling_included": true, "bare_ionisation_energy_eV": 3.5, "bare_electron_affinity_eV": 3.02}, "film": {"formula": "SiS2", "space_group": "Ibam", "lattice_lengths_A": [5.58, 9.494, 5.525], "face": "(100)", "cells_in_the_ending": 1, "outer_planes_before_relaxing": "S₂, Si₂ at 1.2 Å, S₂ at 2.3 Å, S₂ at 2.8 Å", "on_the_relaxed_bare_face": "each element's outermost atom lies at a depth of 0.0 Å for S and 1.2 Å for Si", "note": "The lattice lengths are the unstrained crystal's, and the bare levels the strained film's.", "hse06_gap_eV": 3.87, "r2scan_rvv10_gap_without_spin_orbit_coupling_eV": 3.13, "spin_orbit_coupling_included": false, "bare_ionisation_energy_eV": 6.9, "bare_electron_affinity_eV": 3.03}, "fit": "3 cells of SiS₂(100) on 8 of BaMg₂Bi₂(0001), with [010] along [11-20], in 163.7 Å² and 246 atoms; the film is strained by +2.4% and +1.6% in the plane and −2.0% along its normal", "values": {"valence_offset_eV": -3.76, "conduction_offset_eV": -0.38, "work_of_separation_J_per_m2": 0.16, "shortest_distance_across_A": 2.68, "interface_dipole_eV": -0.37, "alignment": "staggered (type II), with the lower conduction edge in SiS₂ and the higher valence edge in BaMg₂Bi₂"}, "standard_errors": {}, "definitions": {"valence_offset_eV": "The film's valence edge less the substrate's.", "conduction_offset_eV": "The film's conduction edge less the substrate's.", "work_of_separation_J_per_m2": "The energy to part the interface into two relaxed slabs, with the film still strained.", "shortest_distance_across_A": "The shortest distance between an atom of the substrate and one of the film.", "interface_dipole_eV": "How far joining raises the film's levels against the substrate's, from where a common vacuum level puts them."}, "search": ["the learned potential PET-MAD, with D3's dispersion, relaxed 32 placings, and has a work of separation of 0.23 J/m² for this one", "BaMg₂Bi₂ ends, before relaxing and in one cell of its face, in Mg, Bi at 0.9 Å", "SiS₂ ends, before relaxing and in one cell of its face, in S₂, Si₂ at 1.2 Å, S₂ at 2.3 Å, S₂ at 2.8 Å"], "other_endings": [], "bonding": "shortest distance across 2.68 Å (S–Mg, the film's atom first); contacts within 1.17 times their covalent radii and 0.7 Å of both atoms' shortest: S–Mg 1.2 per nm² at 2.68–2.74 Å", "structure": {"cell_A": [[9.721, 0.0, 0.0], [0.0, 16.837, 0.0], [0.0, 0.0, 57.6]], "symbols": "Mg Bi Ba Bi Mg Mg Bi Ba Bi Mg Mg Bi Ba Bi Mg Mg Bi Ba Bi Mg Mg Bi Ba Bi Mg Mg Bi Ba Bi Mg Mg Bi Ba Bi Mg Mg Bi Ba Bi Mg Mg Bi Ba Bi Mg Mg Bi Ba Bi Mg Mg Bi Ba Bi Mg Mg Bi Ba Bi Mg Mg Bi Ba Bi Mg Mg Bi Ba Bi Mg Mg Bi Ba Bi Mg Mg Bi Ba Bi Mg Mg Bi Ba Bi Mg Mg Bi Ba Bi Mg Mg Bi Ba Bi Mg Mg Bi Ba Bi Mg Mg Bi Ba Bi Mg Mg Bi Ba Bi Mg Mg Bi Ba Bi Mg Mg Bi Ba Bi Mg S S Si Si S S S S Si Si S S S S Si Si S S S S Si Si S S S S Si Si S S S S Si Si S S S S Si Si S S S S Si Si S S S S Si Si S S S S Si Si S S S S Si Si S S S S Si Si S S S S Si Si S S S S Si Si S S S S Si Si S S S S Si Si S S S S Si Si S S S S Si Si S S S S Si Si S S S S Si Si S S S S Si Si S S", "substrate_atoms": 120, "positions_from_the_learned_potential_A": [[2.43, 1.41, 6.93], [9.72, 2.81, 7.48], [0.0, 0.0, 9.78], [2.43, 1.4, 11.98], [0.0, 2.81, 12.92], [2.43, 1.4, 14.93], [0.0, 2.81, 15.86], [0.0, 0.0, 18.05], [2.43, 1.4, 20.23], [0.0, 2.81, 21.16], [2.43, 1.4, 23.18], [0.0, 2.81, 24.11], [9.72, 16.82, 26.36], [2.41, 1.29, 28.58], [0.03, 2.78, 29.23], [7.29, 1.41, 6.93], [4.86, 2.81, 7.48], [4.86, 0.0, 9.78], [7.29, 1.4, 11.98], [4.86, 2.81, 12.92], [7.29, 1.4, 14.93], [4.86, 2.81, 15.86], [4.86, 0.0, 18.05], [7.29, 1.4, 20.23], [4.86, 2.81, 21.16], [7.29, 1.4, 23.18], [4.86, 2.81, 24.11], [4.86, 0.03, 26.36], [7.29, 1.47, 28.56], [4.78, 2.82, 29.27], [4.86, 5.61, 6.93], [2.43, 7.02, 7.48], [2.43, 4.21, 9.78], [4.86, 5.61, 11.98], [2.43, 7.02, 12.92], [4.86, 5.61, 14.93], [2.43, 7.02, 15.86], [2.43, 4.21, 18.05], [4.86, 5.61, 20.23], [2.43, 7.02, 21.16], [4.86, 5.61, 23.18], [2.43, 7.02, 24.11], [2.39, 4.17, 26.36], [4.79, 5.6, 28.39], [2.45, 7.11, 29.17], [2.43, 9.82, 6.93], [9.72, 11.23, 7.48], [0.0, 8.42, 9.78], [2.43, 9.82, 11.98], [0.0, 11.22, 12.92], [2.43, 9.82, 14.93], [0.0, 11.22, 15.86], [0.0, 8.42, 18.05], [2.43, 9.82, 20.23], [0.0, 11.22, 21.16], [2.43, 9.82, 23.18], [0.0, 11.22, 24.11], [9.71, 8.39, 26.36], [2.4, 9.9, 28.45], [9.67, 11.2, 29.17], [9.72, 5.61, 6.93], [7.29, 7.02, 7.48], [7.29, 4.21, 9.78], [9.72, 5.61, 11.98], [7.29, 7.02, 12.92], [9.72, 5.61, 14.93], [7.29, 7.02, 15.86], [7.29, 4.21, 18.05], [9.72, 5.61, 20.23], [7.29, 7.02, 21.16], [9.72, 5.61, 23.18], [7.29, 7.02, 24.11], [7.29, 4.22, 26.36], [0.01, 5.6, 28.72], [7.22, 6.92, 29.23], [7.29, 9.82, 6.93], [4.86, 11.23, 7.48], [4.86, 8.42, 9.78], [7.29, 9.82, 11.98], [4.86, 11.22, 12.92], [7.29, 9.82, 14.93], [4.86, 11.22, 15.86], [4.86, 8.42, 18.05], [7.29, 9.82, 20.23], [4.86, 11.22, 21.16], [7.29, 9.82, 23.18], [4.86, 11.22, 24.11], [4.85, 8.44, 26.34], [7.27, 9.73, 28.6], [4.88, 11.25, 29.21], [4.86, 14.03, 6.93], [2.43, 15.44, 7.48], [2.43, 12.63, 9.78], [4.86, 14.03, 11.98], [2.43, 15.43, 12.92], [4.86, 14.03, 14.93], [2.43, 15.43, 15.86], [2.43, 12.63, 18.05], [4.86, 14.03, 20.23], [2.43, 15.43, 21.16], [4.86, 14.03, 23.18], [2.43, 15.43, 24.11], [2.43, 12.66, 26.32], [4.94, 14.03, 28.38], [2.51, 15.3, 29.28], [9.72, 14.03, 6.93], [7.29, 15.44, 7.48], [7.29, 12.63, 9.78], [9.72, 14.03, 11.98], [7.29, 15.43, 12.92], [9.72, 14.03, 14.93], [7.29, 15.43, 15.86], [7.29, 12.63, 18.05], [9.72, 14.03, 20.23], [7.29, 15.43, 21.16], [9.72, 14.03, 23.18], [7.29, 15.43, 24.11], [7.32, 12.58, 26.33], [0.0, 14.01, 28.63], [7.3, 15.48, 29.13], [3.46, 16.67, 50.67], [5.72, 13.86, 50.66], [4.58, 15.26, 49.51], [4.58, 1.23, 49.51], [5.72, 16.67, 48.37], [3.43, 13.86, 48.38], [8.32, 13.86, 47.87], [0.84, 16.66, 47.87], [9.44, 1.23, 46.71], [9.44, 15.26, 46.71], [0.84, 13.85, 45.55], [8.3, 16.66, 45.56], [3.44, 16.64, 45.11], [5.71, 13.83, 45.11], [4.58, 15.24, 43.96], [4.58, 1.2, 43.96], [5.72, 16.64, 42.81], [3.45, 13.83, 42.81], [8.31, 13.83, 42.37], [0.85, 16.64, 42.37], [9.44, 1.21, 41.23], [9.44, 15.24, 41.23], [0.86, 13.83, 40.08], [8.31, 16.64, 40.08], [3.44, 16.64, 39.64], [5.71, 13.83, 39.64], [4.58, 15.24, 38.49], [4.58, 1.2, 38.49], [5.72, 16.64, 37.34], [3.45, 13.83, 37.35], [8.2, 14.05, 36.83], [0.87, 16.8, 36.87], [9.5, 1.41, 35.74], [9.39, 15.44, 35.73], [0.77, 14.03, 34.56], [8.33, 0.05, 34.56], [3.44, 0.36, 34.18], [5.43, 14.1, 34.19], [4.43, 15.64, 33.11], [4.77, 1.58, 33.03], [5.71, 0.02, 31.92], [3.83, 3.08, 31.78], [3.46, 5.44, 50.67], [5.72, 2.64, 50.66], [4.58, 4.04, 49.51], [4.58, 6.84, 49.51], [5.72, 5.44, 48.37], [3.43, 2.64, 48.38], [8.32, 2.63, 47.87], [0.84, 5.44, 47.87], [9.44, 6.84, 46.71], [9.44, 4.03, 46.71], [0.84, 2.63, 45.55], [8.3, 5.44, 45.56], [3.44, 5.41, 45.11], [5.71, 2.61, 45.11], [4.58, 4.01, 43.96], [4.58, 6.82, 43.96], [5.72, 5.41, 42.81], [3.45, 2.61, 42.81], [8.31, 2.61, 42.37], [0.85, 5.41, 42.37], [9.44, 6.82, 41.23], [9.44, 4.01, 41.23], [0.86, 2.61, 40.08], [8.31, 5.41, 40.08], [3.44, 5.41, 39.64], [5.71, 2.61, 39.64], [4.58, 4.01, 38.49], [4.58, 6.82, 38.49], [5.72, 5.41, 37.34], [3.45, 2.61, 37.35], [8.42, 2.82, 36.91], [0.96, 5.64, 36.88], [9.51, 7.02, 35.75], [9.55, 4.22, 35.76], [0.89, 2.81, 34.54], [8.44, 5.6, 34.56], [3.62, 5.68, 34.22], [6.0, 2.91, 34.16], [4.92, 4.42, 33.09], [4.68, 7.2, 33.16], [6.08, 5.94, 32.14], [3.45, 8.38, 31.86], [3.46, 11.05, 50.67], [5.72, 8.25, 50.66], [4.58, 9.65, 49.51], [4.58, 12.46, 49.51], [5.72, 11.05, 48.37], [3.43, 8.25, 48.38], [8.32, 8.24, 47.87], [0.84, 11.05, 47.87], [9.44, 12.45, 46.71], [9.44, 9.64, 46.71], [0.84, 8.24, 45.55], [8.3, 11.05, 45.56], [3.44, 11.03, 45.11], [5.71, 8.22, 45.11], [4.58, 9.62, 43.96], [4.58, 12.43, 43.96], [5.72, 11.03, 42.81], [3.45, 8.22, 42.81], [8.31, 8.22, 42.37], [0.85, 11.03, 42.37], [9.44, 12.43, 41.23], [9.44, 9.62, 41.23], [0.86, 8.22, 40.08], [8.31, 11.03, 40.08], [3.44, 11.03, 39.64], [5.71, 8.22, 39.64], [4.58, 9.62, 38.49], [4.58, 12.43, 38.49], [5.72, 11.03, 37.34], [3.45, 8.22, 37.35], [8.3, 8.39, 36.85], [0.76, 11.25, 36.91], [9.37, 12.63, 35.73], [9.41, 9.83, 35.73], [0.87, 8.46, 34.58], [8.31, 11.22, 34.52], [3.03, 11.35, 33.97], [5.6, 8.8, 34.23], [4.35, 9.98, 32.97], [4.19, 12.84, 32.98], [5.41, 11.48, 31.81], [3.08, 14.39, 31.99]], "relaxed_positions_A": [[2.43, 1.41, 6.93], [9.72, 2.81, 7.48], [0.0, 0.0, 9.78], [2.43, 1.4, 11.98], [0.0, 2.81, 12.92], [2.43, 1.4, 14.93], [0.0, 2.81, 15.86], [0.0, 0.0, 18.05], [2.43, 1.4, 20.23], [0.0, 2.81, 21.16], [2.43, 1.4, 23.18], [0.0, 2.81, 24.11], [9.71, 16.83, 26.3], [2.42, 1.33, 28.62], [0.01, 2.79, 29.22], [7.29, 1.41, 6.93], [4.86, 2.81, 7.48], [4.86, 0.0, 9.78], [7.29, 1.4, 11.98], [4.86, 2.81, 12.92], [7.29, 1.4, 14.93], [4.86, 2.81, 15.86], [4.86, 0.0, 18.05], [7.29, 1.4, 20.23], [4.86, 2.81, 21.16], [7.29, 1.4, 23.18], [4.86, 2.81, 24.11], [4.86, 0.02, 26.3], [7.28, 1.46, 28.61], [4.81, 2.84, 29.25], [4.86, 5.61, 6.93], [2.43, 7.02, 7.48], [2.43, 4.21, 9.78], [4.86, 5.61, 11.98], [2.43, 7.02, 12.92], [4.86, 5.61, 14.93], [2.43, 7.02, 15.86], [2.43, 4.21, 18.05], [4.86, 5.61, 20.23], [2.43, 7.02, 21.16], [4.86, 5.61, 23.18], [2.43, 7.02, 24.11], [2.41, 4.18, 26.3], [4.79, 5.62, 28.47], [2.42, 7.08, 29.17], [2.43, 9.82, 6.93], [9.72, 11.23, 7.48], [0.0, 8.42, 9.78], [2.43, 9.82, 11.98], [0.0, 11.22, 12.92], [2.43, 9.82, 14.93], [0.0, 11.22, 15.86], [0.0, 8.42, 18.05], [2.43, 9.82, 20.23], [0.0, 11.22, 21.16], [2.43, 9.82, 23.18], [0.0, 11.22, 24.11], [9.72, 8.41, 26.3], [2.4, 9.89, 28.54], [9.68, 11.22, 29.22], [9.72, 5.61, 6.93], [7.29, 7.02, 7.48], [7.29, 4.21, 9.78], [9.72, 5.61, 11.98], [7.29, 7.02, 12.92], [9.72, 5.61, 14.93], [7.29, 7.02, 15.86], [7.29, 4.21, 18.05], [9.72, 5.61, 20.23], [7.29, 7.02, 21.16], [9.72, 5.61, 23.18], [7.29, 7.02, 24.11], [7.29, 4.22, 26.3], [0.01, 5.61, 28.69], [7.24, 6.96, 29.19], [7.29, 9.82, 6.93], [4.86, 11.23, 7.48], [4.86, 8.42, 9.78], [7.29, 9.82, 11.98], [4.86, 11.22, 12.92], [7.29, 9.82, 14.93], [4.86, 11.22, 15.86], [4.86, 8.42, 18.05], [7.29, 9.82, 20.23], [4.86, 11.22, 21.16], [7.29, 9.82, 23.18], [4.86, 11.22, 24.11], [4.85, 8.44, 26.29], [7.28, 9.77, 28.63], [4.86, 11.25, 29.2], [4.86, 14.03, 6.93], [2.43, 15.44, 7.48], [2.43, 12.63, 9.78], [4.86, 14.03, 11.98], [2.43, 15.43, 12.92], [4.86, 14.03, 14.93], [2.43, 15.43, 15.86], [2.43, 12.63, 18.05], [4.86, 14.03, 20.23], [2.43, 15.43, 21.16], [4.86, 14.03, 23.18], [2.43, 15.43, 24.11], [2.43, 12.65, 26.28], [4.93, 14.04, 28.48], [2.48, 15.36, 29.22], [9.72, 14.03, 6.93], [7.29, 15.44, 7.48], [7.29, 12.63, 9.78], [9.72, 14.03, 11.98], [7.29, 15.43, 12.92], [9.72, 14.03, 14.93], [7.29, 15.43, 15.86], [7.29, 12.63, 18.05], [9.72, 14.03, 20.23], [7.29, 15.43, 21.16], [9.72, 14.03, 23.18], [7.29, 15.43, 24.11], [7.31, 12.6, 26.29], [-0.0, 14.02, 28.65], [7.31, 15.48, 29.17], [3.47, 16.82, 50.68], [5.73, 14.01, 50.66], [4.59, 15.42, 49.52], [4.59, 1.38, 49.52], [5.73, 16.82, 48.38], [3.43, 14.01, 48.39], [8.33, 14.01, 47.88], [0.85, 16.81, 47.87], [9.44, 1.38, 46.71], [9.45, 15.41, 46.71], [0.85, 14.01, 45.56], [8.31, 16.81, 45.57], [3.45, 16.79, 45.11], [5.72, 13.99, 45.11], [4.59, 15.39, 43.97], [4.59, 1.36, 43.97], [5.72, 16.79, 42.82], [3.45, 13.99, 42.82], [8.31, 13.99, 42.38], [0.86, 16.79, 42.38], [9.45, 1.36, 41.23], [9.45, 15.39, 41.23], [0.86, 13.99, 40.08], [8.31, 16.79, 40.09], [3.45, 16.79, 39.65], [5.72, 13.99, 39.65], [4.59, 15.39, 38.5], [4.59, 1.36, 38.5], [5.72, 16.79, 37.35], [3.45, 13.99, 37.35], [8.23, 14.05, 36.89], [0.85, 16.81, 36.92], [9.5, 1.42, 35.77], [9.4, 15.45, 35.76], [0.78, 14.03, 34.6], [8.34, 0.05, 34.6], [3.41, 0.32, 34.16], [5.46, 14.11, 34.17], [4.41, 15.62, 33.07], [4.72, 1.56, 32.99], [5.68, 0.01, 31.87], [3.77, 3.08, 31.77], [3.47, 5.59, 50.68], [5.73, 2.79, 50.66], [4.59, 4.19, 49.52], [4.59, 7.0, 49.52], [5.73, 5.59, 48.38], [3.43, 2.79, 48.39], [8.33, 2.78, 47.88], [0.85, 5.59, 47.87], [9.44, 6.99, 46.71], [9.45, 4.18, 46.71], [0.85, 2.78, 45.56], [8.31, 5.59, 45.57], [3.45, 5.57, 45.11], [5.72, 2.76, 45.11], [4.59, 4.16, 43.97], [4.59, 6.97, 43.97], [5.72, 5.57, 42.82], [3.45, 2.76, 42.82], [8.31, 2.76, 42.38], [0.86, 5.57, 42.38], [9.45, 6.97, 41.23], [9.45, 4.16, 41.23], [0.86, 2.76, 40.08], [8.31, 5.57, 40.09], [3.45, 5.57, 39.65], [5.72, 2.76, 39.65], [4.59, 4.16, 38.5], [4.59, 6.97, 38.5], [5.72, 5.57, 37.35], [3.45, 2.76, 37.35], [8.41, 2.83, 36.96], [0.95, 5.64, 36.94], [9.51, 7.03, 35.78], [9.55, 4.22, 35.79], [0.91, 2.81, 34.61], [8.43, 5.6, 34.62], [3.61, 5.69, 34.22], [5.94, 2.87, 34.17], [4.89, 4.39, 33.09], [4.72, 7.18, 33.15], [6.09, 5.88, 32.15], [3.5, 8.38, 31.85], [3.47, 11.21, 50.68], [5.73, 8.4, 50.66], [4.59, 9.8, 49.52], [4.59, 12.61, 49.52], [5.73, 11.21, 48.38], [3.43, 8.4, 48.39], [8.33, 8.4, 47.88], [0.85, 11.2, 47.87], [9.44, 12.6, 46.71], [9.45, 9.8, 46.71], [0.85, 8.39, 45.56], [8.31, 11.2, 45.57], [3.45, 11.18, 45.11], [5.72, 8.37, 45.11], [4.59, 9.78, 43.97], [4.59, 12.58, 43.97], [5.72, 11.18, 42.82], [3.45, 8.37, 42.82], [8.31, 8.37, 42.38], [0.86, 11.18, 42.38], [9.45, 12.58, 41.23], [9.45, 9.78, 41.23], [0.86, 8.37, 40.08], [8.31, 11.18, 40.09], [3.45, 11.18, 39.65], [5.72, 8.37, 39.65], [4.59, 9.78, 38.5], [4.59, 12.58, 38.5], [5.72, 11.18, 37.35], [3.45, 8.37, 37.35], [8.32, 8.4, 36.91], [0.78, 11.25, 36.95], [9.38, 12.64, 35.76], [9.42, 9.83, 35.76], [0.87, 8.46, 34.61], [8.31, 11.22, 34.56], [3.12, 11.32, 34.0], [5.66, 8.76, 34.23], [4.42, 9.96, 32.95], [4.25, 12.81, 32.98], [5.47, 11.46, 31.8], [3.08, 14.32, 32.0]], "largest_force_eV_per_A": 0.046}, "notes_on_the_results": {"warnings": ["The comparison with measurements had no search of the whole zone, and took every spin–orbit shift from r²SCAN, so it doesn't test how the edges of BaMg₂Bi₂ are found here."]}, "run_times": ["structure search with the learned potential PET-MAD and D3 (246 atoms): 524 s on 16 vCPUs (AMD EPYC).", "r²SCAN+rVV10 potentials and edges of a bulk crystal in our DFT code, 2 runs (5 to 6 atoms): 4 s each on 16 vCPUs (AMD EPYC).", "HSE06 band edges of a bulk crystal in our DFT code, 2 runs (5 to 6 atoms): 7 to 9 s each on 16 vCPUs (AMD EPYC).", "r²SCAN+rVV10 relaxation of a slab in our DFT code, 3 runs (120 to 246 atoms): 123 to 860 s each on 16 vCPUs (AMD EPYC).", "r²SCAN+rVV10 single point of a slab in our DFT code, 3 runs (120 to 246 atoms): 70 to 372 s each on 16 vCPUs (AMD EPYC, Intel Xeon).", "HSE06 band edges of BaMg₂Bi₂, at listed points and over the zone, in our DFT code (5 atoms): 14 s on 16 vCPUs (Intel Xeon).", "HSE06 band edges of BaMg₂Bi₂ over the zone, without and with spin–orbit coupling, each started from r²SCAN, in our DFT code (5 atoms): 392 s on 16 vCPUs (Intel Xeon).", "HSE06 band edges of SiS₂, at listed points and over the zone, in our DFT code (6 atoms): 10 s on 16 vCPUs (Intel Xeon)."]}